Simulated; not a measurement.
{"material": "P-1 HfZrO₄(001) [baddeleyite (001)] on Fm-3m HfO₂(110)", "family": "junctions of semiconductors and insulators", "design": {"substrate": "HfO2 Fm-3m", "film": "HfZrO4", "fit": 1}, "method": "One abrupt interface between two stoichiometric slabs in vacuum, at 0 K, with the film strained to the substrate. Indices are on the axes of each space group's standard setting. Each crystal was relaxed beforehand in r²SCAN+rVV10 in VASP. The learned potential PET-MAD ranked its faces and endings, and with D3 chose the arrangement, and but for magnetic metals and some other magnets set the film's thinning and inner displacements and each slab's far face, which DFT holds as they are. r²SCAN+rVV10 in our DFT code (PAW, 480 eV, dipole correction) relaxed up to 6 Å on each side of the interface, and the same atoms of each slab alone, for up to three pairs of endings. The values are those of the pair with the highest work of separation less the cost of its two cuts, which is the potential's less what the bare slabs gain in DFT. Band edges are those of the unstrained bulk crystals in HSE06, plus any spin–orbit shift from r²SCAN in VASP, lined up by the atoms' potentials in each slab's middle, and followed to the interface along any field there.", "check_against_measurements": {"summary": "The valence offsets were compared with published measurements on 103 pairs, whatever face was measured, and the conduction offsets on 40, many of them derived from measured gaps. They were 0.91 and 0.93 eV off (root mean square). Half of the valence offsets were within 0.38 eV, but 19 missed by over 1 eV, and the worst by 3.9 eV. Sorted afterwards, those with a face that is said to be made neutral by a partly filled plane, or with a warning of a field, did no better than predicting no change, and those with a gap of over 6 eV were about 1.2 eV off. The work and the dipole are unchecked. About a fifth of the library was added after this comparison: most of its magnets, ordered alloys and semimetals, every crystal of over 24 atoms, and those with Pr, Nd or a noble gas.", "properties": {"valence offset": {"bar": "missed, with a mean error in a change of 0.92 eV, against a bar of 0.35 and 1.76 for predicting no change", "least_change_taken_as_resolved": "0.95 eV"}, "conduction offset": {"bar": "missed, with a mean error in a change of 0.70 eV, against a bar of 0.35 and 1.42 for predicting no change", "least_change_taken_as_resolved": "0.95 eV"}}}, "known_limit": "Our DFT code often warns that a k-mesh, which is shifted off Γ, lacks the crystal's symmetry. For 107 bulk crystals with that warning, the HSE06 gaps were within 0.1 eV of VASP's. Its effect on the slabs is untested.", "warnings": ["HfZrO₄ is a small ordered cell, which stands for a crystal whose mixed atoms are usually disordered. Its gap and band edges may differ from a random one's by a few tenths of an eV.", "Nothing tests how far the two crystals would react in time, or whether this interface could be grown. Other faces, endings or oxygen contents can give very different values."], "caution": "Some of these results are doubtful; see the notes after them.", "substrate": {"formula": "HfO2", "space_group": "Fm-3m", "lattice_lengths_A": [5.038, 5.038, 5.038], "face": "(110)", "cells_in_the_ending": 1, "outer_planes_before_relaxing": "HfO₂, HfO₂ at 1.8 Å", "on_the_relaxed_bare_face": "each element's outermost atom lies at a depth of 0.0 Å for O and 0.3 Å for Hf", "hse06_gap_eV": 5.43, "r2scan_rvv10_gap_without_spin_orbit_coupling_eV": 4.29, "spin_orbit_coupling_included": true, "bare_ionisation_energy_eV": 6.62, "bare_electron_affinity_eV": 1.19}, "film": {"formula": "HfZrO4", "space_group": "P-1", "lattice_lengths_A": [5.118, 5.194, 5.295], "face": "(001)", "cells_in_the_ending": 1, "outer_planes_before_relaxing": "O, ZrO at 0.8 Å, HfO at 1.6 Å, O₂ at 2.5 Å (the cut goes through a plane of O₂, and leaves it partly filled, with O)", "on_the_relaxed_bare_face": "each element's outermost atom lies at a depth of 0.0 Å for O, 0.9 Å for Zr and 1.3 Å for Hf", "note": "The lattice lengths are the unstrained crystal's, and the bare levels the strained film's.", "hse06_gap_eV": 5.37, "r2scan_rvv10_gap_without_spin_orbit_coupling_eV": 4.29, "spin_orbit_coupling_included": true, "bare_ionisation_energy_eV": 8.36, "bare_electron_affinity_eV": 2.99}, "fit": "2 cells of HfZrO₄(001) on 3 of HfO₂(110), with [100] along [001], in 53.8 Å² and 195 atoms; the film is strained by +2.9% and −1.6% in the plane and −1.0% along its normal", "values": {"valence_offset_eV": -0.18, "conduction_offset_eV": -0.24, "work_of_separation_J_per_m2": 2.25, "shortest_distance_across_A": 1.93, "interface_dipole_eV": 1.56, "alignment": "staggered (type II), with the lower conduction edge in HfZrO₄ and the higher valence edge in HfO₂"}, "standard_errors": {"work_of_separation_J_per_m2": 0.02, "valence_offset_eV": 0.08, "conduction_offset_eV": 0.08, "interface_dipole_eV": 0.13, "shortest_distance_across_A": 0.02}, "definitions": {"valence_offset_eV": "The film's valence edge less the substrate's.", "conduction_offset_eV": "The film's conduction edge less the substrate's.", "work_of_separation_J_per_m2": "The energy to part the interface into two relaxed slabs, with the film still strained.", "shortest_distance_across_A": "The shortest distance between an atom of the substrate and one of the film.", "interface_dipole_eV": "How far joining raises the film's levels against the substrate's, from where a common vacuum level puts them.", "standard_errors": "Rough allowances for tied endings, a field in a slab, charge in r²SCAN's bands or a semimetal's gap on the k-mesh. They aren't statistical, and leave out the method's own error."}, "search": ["the learned potential PET-MAD, with D3's dispersion, relaxed 32 placings of 2 pairs of endings, and has a work of separation of 2.27 J/m² for this one", "HfO₂ ends, before relaxing and in one cell of its face, in HfO₂, HfO₂ at 1.8 Å", "HfZrO₄ ends, before relaxing and in one cell of its face, in O, ZrO at 0.8 Å, HfO at 1.6 Å, O₂ at 2.5 Å (the cut goes through a plane of O₂, and leaves it partly filled, with O)", "HfZrO₄'s indices are on its ordered cell's axes, and its (001) is the (001) face of its parent baddeleyite"], "other_endings": ["in the same DFT with HfZrO₄ ending in O, HfO at 0.8 Å, ZrO at 1.5 Å, O₂ at 2.5 Å (the cut goes through a plane of O₂, and leaves it partly filled, with O), which ranks 0.07 J/m² behind: valence offset −0.34 eV, conduction offset −0.41 eV, dipole +1.31 eV and work of separation 2.22 J/m², with a bare ionisation energy of 8.27 eV for HfZrO₄ and Hf–O nearest across (its joined cell's furthest atom, of O, moved 2.43 Å; less sure, for a rearranged joined cell and the start of a reaction or of mixing)", "another pair of endings ties with the first, in this ranking or in the potential's alone, so its values could have come first"], "bonding": "shortest distance across 1.93 Å (Zr–O, the film's atom first); contacts within 1.17 times their covalent radii and 0.7 Å of both atoms' shortest: Zr–O 3.7 per nm² at 1.93–2.08 Å, O–Hf 5.6 per nm² at 2.06–2.11 Å", "structure": {"cell_A": [[0.0, 5.038, 0.0], [-10.687, 0.0, 0.0], [0.0, 0.0, 53.76]], "symbols": "Hf O O Hf O O Hf O O Hf O O Hf O O Hf O O Hf O O Hf O O Hf O O Hf O O Hf O O Hf O O Hf O O Hf O O Hf O O Hf O O Hf O O Hf O O Hf O O Hf O O Hf O O Hf O O Hf O O Hf O O Hf O O Hf O O Hf O O Hf O O Hf O O Hf O O Hf O O Hf O O Hf O O O O Zr Hf O O O O Hf Zr O O O O Zr Hf O O O O Hf Zr O O O O Zr Hf O O O O Hf Zr O O O O Zr Hf O O O O Hf Zr O O O O Zr Hf O O O O Hf Zr O O O O Zr Hf O O O O Hf Zr O O O O Zr Hf O O O O Hf Zr O O O O Zr Hf O O O O Hf Zr O O", "substrate_atoms": 99, "positions_from_the_learned_potential_A": [[-3.56, 5.03, 7.06], [-5.34, 1.21, 6.81], [-5.34, 3.82, 6.81], [-5.34, 2.52, 8.46], [-3.56, 3.76, 8.63], [-7.12, 1.26, 8.63], [-7.13, 0.0, 10.48], [-5.34, 1.26, 10.41], [-5.34, 3.78, 10.41], [-5.34, 2.52, 12.2], [-7.12, 3.78, 12.2], [-3.56, 1.26, 12.2], [-7.12, 0.0, 13.98], [-5.34, 1.26, 13.98], [-5.34, 3.78, 13.98], [-5.34, 2.52, 15.76], [-7.12, 3.78, 15.76], [-7.12, 1.26, 15.76], [-7.12, 0.0, 17.54], [-5.34, 1.26, 17.54], [-5.34, 3.78, 17.54], [-5.34, 2.52, 19.32], [-7.12, 3.78, 19.32], [-7.12, 1.26, 19.32], [-7.17, 0.03, 21.15], [-5.15, 1.38, 21.15], [-5.42, 3.86, 21.15], [-5.35, 2.66, 22.91], [-7.25, 3.67, 22.91], [-6.87, 1.15, 22.94], [-7.24, 4.83, 24.72], [-6.32, 1.47, 25.56], [-5.27, 4.01, 24.49], [-10.69, 5.03, 7.06], [-1.78, 1.21, 6.81], [-1.78, 3.82, 6.81], [-1.78, 2.52, 8.46], [-10.69, 3.76, 8.63], [-3.56, 1.26, 8.63], [-3.56, 0.0, 10.48], [-1.78, 1.26, 10.41], [-1.78, 3.78, 10.41], [-1.78, 2.52, 12.2], [-3.56, 3.78, 12.2], [-0.0, 1.26, 12.2], [-3.56, 0.0, 13.98], [-1.78, 1.26, 13.98], [-1.78, 3.78, 13.98], [-1.78, 2.52, 15.76], [-3.56, 3.78, 15.76], [-3.56, 1.26, 15.76], [-3.56, 0.0, 17.54], [-1.78, 1.26, 17.54], [-1.78, 3.78, 17.54], [-1.78, 2.52, 19.32], [-3.56, 3.78, 19.32], [-3.56, 1.26, 19.32], [-3.58, 5.03, 21.01], [-1.93, 1.32, 21.13], [-1.72, 3.82, 21.07], [-1.78, 2.61, 22.81], [-3.51, 3.89, 22.76], [-3.58, 1.46, 23.49], [-3.38, 4.91, 24.72], [-1.61, 0.88, 25.66], [-1.76, 3.66, 24.57], [-7.12, 5.03, 7.06], [-8.91, 1.21, 6.81], [-8.91, 3.82, 6.81], [-8.9, 2.52, 8.46], [-7.12, 3.76, 8.63], [-10.69, 1.26, 8.63], [-0.0, 0.0, 10.48], [-8.91, 1.26, 10.41], [-8.91, 3.78, 10.41], [-8.91, 2.52, 12.2], [0.0, 3.78, 12.2], [-7.12, 1.26, 12.2], [0.0, 0.0, 13.98], [-8.91, 1.26, 13.98], [-8.91, 3.78, 13.98], [-8.91, 2.52, 15.76], [0.0, 3.78, 15.76], [0.0, 1.26, 15.76], [0.0, 0.0, 17.54], [-8.91, 1.26, 17.54], [-8.91, 3.78, 17.54], [-8.91, 2.52, 19.32], [0.0, 3.78, 19.32], [0.0, 1.26, 19.32], [-10.65, 5.03, 21.13], [-8.96, 1.4, 21.24], [-8.89, 3.97, 20.98], [-8.89, 2.42, 23.11], [-10.59, 3.62, 22.82], [-0.36, 1.08, 23.06], [-10.66, 4.84, 24.69], [-8.93, 0.94, 24.4], [-8.99, 3.55, 24.85], [-7.84, 3.14, 46.95], [-10.59, 0.33, 46.55], [-6.53, 1.93, 46.05], [-9.12, 4.24, 45.78], [-7.91, 0.74, 45.33], [-10.25, 2.68, 44.89], [-7.48, 3.08, 44.4], [-9.78, 4.94, 43.79], [-8.67, 1.62, 43.48], [-0.65, 3.82, 43.11], [-7.12, 0.47, 42.8], [-10.21, 2.26, 42.15], [-7.67, 2.74, 41.85], [-0.08, 4.5, 41.11], [-6.49, 1.2, 40.89], [-9.15, 3.37, 40.48], [-8.11, 0.08, 40.25], [-10.31, 1.84, 39.5], [-7.55, 2.33, 39.29], [-9.75, 4.08, 38.53], [-8.71, 0.79, 38.31], [-0.68, 2.96, 37.9], [-7.09, 4.7, 37.67], [-10.21, 1.41, 36.91], [-7.66, 1.9, 36.7], [-0.09, 3.66, 35.94], [-6.5, 0.35, 35.72], [-9.17, 2.52, 35.31], [-8.12, 4.27, 35.08], [-10.32, 0.99, 34.32], [-7.56, 1.48, 34.12], [-9.76, 3.24, 33.36], [-8.72, 4.98, 33.13], [-0.69, 2.11, 32.73], [-7.11, 3.85, 32.5], [-10.23, 0.57, 31.74], [-7.69, 1.06, 31.5], [-0.07, 2.84, 30.76], [-6.53, 4.55, 30.52], [-9.16, 1.72, 30.07], [-8.09, 3.47, 29.8], [-10.34, 0.23, 29.18], [-7.57, 0.79, 28.85], [-9.77, 2.49, 28.1], [-8.83, 4.25, 27.92], [-0.82, 1.4, 27.5], [-7.14, 4.32, 26.79], [-10.09, 0.11, 26.65], [-2.5, 3.14, 46.95], [-5.24, 0.33, 46.55], [-1.18, 1.93, 46.05], [-3.78, 4.24, 45.78], [-2.57, 0.74, 45.33], [-4.91, 2.68, 44.89], [-2.14, 3.08, 44.4], [-4.44, 4.94, 43.79], [-3.33, 1.62, 43.48], [-6.0, 3.82, 43.11], [-1.78, 0.47, 42.8], [-4.86, 2.26, 42.15], [-2.33, 2.74, 41.85], [-5.42, 4.5, 41.11], [-1.15, 1.2, 40.89], [-3.81, 3.37, 40.48], [-2.77, 0.08, 40.25], [-4.96, 1.84, 39.5], [-2.21, 2.33, 39.29], [-4.4, 4.08, 38.53], [-3.36, 0.79, 38.31], [-6.02, 2.96, 37.9], [-1.75, 4.7, 37.67], [-4.87, 1.41, 36.91], [-2.32, 1.9, 36.7], [-5.43, 3.66, 35.94], [-1.16, 0.35, 35.72], [-3.82, 2.52, 35.31], [-2.78, 4.27, 35.08], [-4.98, 0.99, 34.32], [-2.22, 1.48, 34.12], [-4.41, 3.24, 33.36], [-3.37, 4.98, 33.13], [-6.03, 2.11, 32.73], [-1.76, 3.85, 32.5], [-4.88, 0.55, 31.75], [-2.35, 1.05, 31.52], [-5.47, 2.79, 30.79], [-1.15, 4.56, 30.54], [-3.9, 1.63, 30.16], [-2.81, 3.38, 30.03], [-4.98, 0.04, 29.19], [-2.26, 0.65, 28.88], [-4.6, 2.4, 28.22], [-3.35, 3.98, 28.11], [-5.92, 1.01, 27.38], [-1.72, 3.2, 27.4], [-4.17, 0.04, 26.62]], "relaxed_positions_A": [[-3.56, 5.03, 7.06], [-5.34, 1.21, 6.81], [-5.34, 3.82, 6.81], [-5.34, 2.52, 8.46], [-3.56, 3.76, 8.63], [-7.12, 1.26, 8.63], [-7.13, 0.0, 10.48], [-5.34, 1.26, 10.41], [-5.34, 3.78, 10.41], [-5.34, 2.52, 12.2], [-7.12, 3.78, 12.2], [-3.56, 1.26, 12.2], [-7.12, 0.0, 13.98], [-5.34, 1.26, 13.98], [-5.34, 3.78, 13.98], [-5.34, 2.52, 15.76], [-7.12, 3.78, 15.76], [-7.12, 1.26, 15.76], [-7.12, 0.0, 17.54], [-5.34, 1.26, 17.54], [-5.34, 3.78, 17.54], [-5.34, 2.52, 19.32], [-7.12, 3.78, 19.32], [-7.12, 1.26, 19.32], [-7.17, 0.04, 21.16], [-5.15, 1.4, 21.14], [-5.42, 3.88, 21.15], [-5.35, 2.66, 22.91], [-7.25, 3.67, 22.91], [-6.85, 1.16, 22.93], [-7.23, 4.81, 24.74], [-6.35, 1.46, 25.56], [-5.27, 4.01, 24.48], [-10.69, 5.03, 7.06], [-1.78, 1.21, 6.81], [-1.78, 3.82, 6.81], [-1.78, 2.52, 8.46], [-10.69, 3.76, 8.63], [-3.56, 1.26, 8.63], [-3.56, 0.0, 10.48], [-1.78, 1.26, 10.41], [-1.78, 3.78, 10.41], [-1.78, 2.52, 12.2], [-3.56, 3.78, 12.2], [0.0, 1.26, 12.2], [-3.56, 0.0, 13.98], [-1.78, 1.26, 13.98], [-1.78, 3.78, 13.98], [-1.78, 2.52, 15.76], [-3.56, 3.78, 15.76], [-3.56, 1.26, 15.76], [-3.56, 0.0, 17.54], [-1.78, 1.26, 17.54], [-1.78, 3.78, 17.54], [-1.78, 2.52, 19.32], [-3.56, 3.78, 19.32], [-3.56, 1.26, 19.32], [-3.58, 5.03, 21.02], [-1.93, 1.33, 21.11], [-1.72, 3.84, 21.07], [-1.78, 2.61, 22.8], [-3.5, 3.88, 22.75], [-3.59, 1.44, 23.47], [-3.37, 4.91, 24.72], [-1.61, 0.87, 25.65], [-1.77, 3.64, 24.57], [-7.12, 5.03, 7.06], [-8.91, 1.21, 6.81], [-8.91, 3.82, 6.81], [-8.9, 2.52, 8.46], [-7.12, 3.76, 8.63], [-10.69, 1.26, 8.63], [-0.0, 0.0, 10.48], [-8.91, 1.26, 10.41], [-8.91, 3.78, 10.41], [-8.91, 2.52, 12.2], [0.0, 3.78, 12.2], [-7.12, 1.26, 12.2], [0.0, 0.0, 13.98], [-8.91, 1.26, 13.98], [-8.91, 3.78, 13.98], [-8.91, 2.52, 15.76], [0.0, 3.78, 15.76], [0.0, 1.26, 15.76], [0.0, 0.0, 17.54], [-8.91, 1.26, 17.54], [-8.91, 3.78, 17.54], [-8.91, 2.52, 19.32], [0.0, 3.78, 19.32], [0.0, 1.26, 19.32], [-10.65, 5.03, 21.14], [-8.96, 1.4, 21.24], [-8.88, 3.97, 20.99], [-8.87, 2.42, 23.12], [-10.58, 3.6, 22.81], [-0.41, 1.04, 23.06], [-10.67, 4.82, 24.69], [-8.93, 0.87, 24.33], [-8.99, 3.5, 24.87], [-7.85, 3.14, 46.94], [-10.59, 0.32, 46.54], [-6.53, 1.93, 46.03], [-9.12, 4.24, 45.77], [-7.91, 0.74, 45.32], [-10.25, 2.68, 44.88], [-7.48, 3.07, 44.39], [-9.78, 4.94, 43.78], [-8.67, 1.62, 43.46], [-0.66, 3.82, 43.1], [-7.12, 0.47, 42.78], [-10.21, 2.26, 42.13], [-7.67, 2.73, 41.84], [-0.08, 4.5, 41.1], [-6.5, 1.2, 40.88], [-9.16, 3.37, 40.47], [-8.11, 0.07, 40.24], [-10.31, 1.83, 39.48], [-7.55, 2.32, 39.28], [-9.75, 4.08, 38.52], [-8.71, 0.79, 38.29], [-0.68, 2.96, 37.89], [-7.1, 4.69, 37.66], [-10.21, 1.41, 36.9], [-7.67, 1.9, 36.69], [-0.09, 3.65, 35.92], [-6.51, 0.35, 35.7], [-9.17, 2.52, 35.29], [-8.13, 4.26, 35.06], [-10.32, 0.98, 34.31], [-7.57, 1.48, 34.1], [-9.76, 3.23, 33.35], [-8.72, 4.98, 33.12], [-0.69, 2.11, 32.71], [-7.11, 3.84, 32.49], [-10.23, 0.56, 31.72], [-7.7, 1.06, 31.49], [-0.08, 2.83, 30.74], [-6.53, 4.55, 30.51], [-9.16, 1.72, 30.07], [-8.1, 3.47, 29.79], [-10.35, 0.22, 29.16], [-7.58, 0.79, 28.84], [-9.78, 2.49, 28.09], [-8.84, 4.25, 27.92], [-0.82, 1.4, 27.5], [-7.14, 4.31, 26.78], [-10.06, 0.15, 26.63], [-2.5, 3.14, 46.94], [-5.25, 0.32, 46.54], [-1.19, 1.93, 46.03], [-3.78, 4.24, 45.77], [-2.57, 0.74, 45.32], [-4.91, 2.68, 44.88], [-2.14, 3.07, 44.39], [-4.44, 4.94, 43.78], [-3.33, 1.62, 43.46], [-6.0, 3.82, 43.1], [-1.78, 0.47, 42.78], [-4.87, 2.26, 42.13], [-2.33, 2.73, 41.84], [-5.42, 4.5, 41.1], [-1.15, 1.2, 40.88], [-3.81, 3.37, 40.47], [-2.77, 0.07, 40.24], [-4.97, 1.83, 39.48], [-2.21, 2.32, 39.28], [-4.41, 4.08, 38.52], [-3.37, 0.79, 38.29], [-6.03, 2.96, 37.89], [-1.75, 4.69, 37.66], [-4.87, 1.41, 36.9], [-2.32, 1.9, 36.69], [-5.44, 3.65, 35.92], [-1.16, 0.35, 35.7], [-3.83, 2.52, 35.29], [-2.78, 4.26, 35.06], [-4.98, 0.98, 34.31], [-2.22, 1.48, 34.1], [-4.42, 3.23, 33.35], [-3.38, 4.98, 33.12], [-6.04, 2.11, 32.71], [-1.77, 3.84, 32.49], [-4.89, 0.54, 31.73], [-2.35, 1.05, 31.51], [-5.48, 2.78, 30.78], [-1.16, 4.56, 30.53], [-3.9, 1.63, 30.15], [-2.82, 3.38, 30.02], [-4.98, 0.04, 29.18], [-2.27, 0.65, 28.88], [-4.6, 2.39, 28.21], [-3.36, 3.97, 28.1], [-5.92, 1.0, 27.39], [-1.72, 3.19, 27.4], [-4.16, 0.03, 26.61]], "largest_force_eV_per_A": 0.019}, "notes_on_the_results": {"warnings": ["HfZrO₄'s bare levels, and so the dipole, are those of its partly filled plane, and may be far from a real surface's. So may the line-up, where the crystals hardly bond.", "The joined cell has rearranged, moving an atom of O in HfO₂ by 1.4 Å and an atom of O in HfZrO₄ by 1.4 Å, and another search could end elsewhere.", "The crystals have begun to react or mix, and the values include that. These atoms have lost at least half of their shortest bonds to their own crystal, and are bonded to the other: 1 O of HfO₂ (from Hf to Zr).", "Alone, the slab of HfZrO₄ has rearranged, moving an atom of O by 1.5 Å, much as in the joined cell. Its bare levels are that slab's, and the work is measured against it."]}, "run_times": ["structure search with the learned potential PET-MAD and D3 (195 atoms): 517 s on 16 vCPUs (Intel Xeon).", "r²SCAN+rVV10 potentials and edges of a bulk crystal in our DFT code, 2 runs (3 to 12 atoms): 6 to 7 s each on 16 vCPUs (AMD EPYC, Intel Xeon).", "HSE06 band edges of a bulk crystal in our DFT code, 2 runs (3 to 12 atoms): 8 to 9 s each on 16 vCPUs (AMD EPYC, Intel Xeon).", "r²SCAN+rVV10 relaxation of a slab in our DFT code, 5 runs (96 to 195 atoms): 66 to 924 s each on 16 vCPUs (AMD EPYC, Intel Xeon).", "r²SCAN+rVV10 single point of a slab in our DFT code, 5 runs (96 to 195 atoms): 32 to 204 s each on 16 vCPUs (AMD EPYC)."]}